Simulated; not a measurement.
{"material": "amorphous Ge₄₀Ga₁₄S₂₃Te₂₃", "family": "chalcogenide glasses", "design": {"Ge": 40, "As": 0, "Sb": 0, "Si": 0, "Ga": 14, "chalcogens": {"Te": 50, "S": 50}}, "nominal_atomic_percent": {"Ge": 40, "Ga": 14, "S": 23.0, "Te": 23.0}, "method": "One small cell of this glass, which a learned potential quenched from the melt. r²SCAN-D3 in the DFT code relaxed the atoms without spin, in a cell whose volume the potential had set, and HSE06 was run on the result. A gap lies between a cell's highest filled and lowest empty levels at Γ. The gap without tail states leaves about four orbitals per hundred atoms out of each band. The formation energy is from the elements' crystals, with no correction. The quench is many orders of magnitude faster than any real melt's, and the glass has no hydrogen or pores, so a deposited film may be denser or lighter. This composition may crystallise or unmix when it is really melted. In tests r²SCAN-D3 lowered the potential's resting cells by 20 to 75 meV/atom, so the potential's structures are approximate.", "check_against_measurements": "None of these values has been checked against measurements.", "atoms_in_the_cell": {"Ga": 10, "Ge": 32, "S": 18, "Te": 18}, "shows_crystalline_order": false, "formation_energy_ev_per_atom": -0.142, "r2scan_gap_ev": 0.313, "r2scan_gap_without_tail_states_ev": 1.165, "hse06_gap_ev": 0.558, "hse06_gap_without_tail_states_ev": 1.501, "relaxation": {"converged": true, "steps": 15, "energy_change_ev": -2.205, "largest_force_left_ev_per_angstrom": 0.049}, "structure_from_the_learned_potential": {"cubic_cell_side_angstrom": 12.863, "positions_angstrom": {"Ga": [[1.821, 4.42, 12.485], [7.179, 11.689, 8.001], [11.212, 12.157, 1.313], [4.355, 10.064, 5.621], [10.21, 9.137, 8.065], [5.705, 9.915, 1.102], [8.385, 1.428, 1.75], [6.143, 4.916, 7.77], [1.295, 7.189, 9.644], [7.408, 7.266, 10.469]], "Ge": [[8.25, 1.181, 8.034], [4.711, 2.295, 0.172], [11.934, 1.474, 0.379], [12.489, 6.486, 6.322], [2.041, 8.136, 12.714], [12.029, 1.206, 4.377], [9.704, 8.536, 0.451], [7.944, 10.278, 12.85], [11.073, 1.178, 10.83], [12.757, 4.541, 2.746], [6.071, 3.502, 11.011], [11.914, 12.125, 9.282], [7.089, 8.022, 3.316], [1.178, 2.255, 3.203], [5.019, 0.835, 4.056], [5.297, 5.729, 0.919], [1.292, 10.354, 7.331], [8.234, 6.069, 7.019], [1.19, 0.706, 12.249], [7.341, 8.004, 5.78], [9.702, 1.929, 3.769], [8.586, 3.183, 11.239], [4.33, 11.252, 12.426], [4.156, 6.059, 6.709], [2.562, 10.011, 11.178], [3.66, 5.482, 4.317], [0.585, 11.449, 11.15], [10.27, 2.88, 7.577], [7.153, 10.89, 10.419], [10.36, 5.04, 6.244], [12.273, 7.997, 12.741], [3.25, 0.324, 0.555]], "S": [[5.262, 8.211, 6.755], [9.239, 3.156, 0.543], [5.976, 8.963, 10.425], [12.648, 4.918, 0.509], [12.164, 7.755, 10.478], [5.812, 5.647, 10.01], [3.459, 4.006, 1.217], [8.866, 12.076, 1.125], [10.172, 10.704, 9.676], [9.104, 7.184, 8.857], [12.183, 10.505, 12.808], [12.229, 8.684, 7.054], [6.095, 1.739, 1.979], [5.604, 12.468, 11.061], [2.611, 9.002, 9.071], [8.8, 0.901, 10.744], [2.211, 9.478, 5.41], [2.642, 6.343, 11.4]], "Te": [[1.564, 5.365, 7.815], [11.8, 11.568, 3.766], [2.587, 12.597, 2.981], [5.975, 10.872, 3.621], [0.836, 6.708, 3.927], [1.937, 2.593, 10.638], [3.877, 7.982, 1.779], [6.344, 5.288, 3.425], [4.665, 12.084, 7.196], [11.031, 3.76, 9.967], [10.146, 4.554, 3.613], [12.422, 1.496, 6.937], [8.633, 10.291, 6.22], [8.43, 6.384, 12.649], [2.986, 2.98, 5.066], [9.706, 8.453, 3.042], [7.706, 1.825, 5.418], [5.832, 2.382, 8.587]]}}, "structure_relaxed_by_dft": {"cubic_cell_side_angstrom": 12.863, "positions_angstrom": {"Ga": [[1.805, 4.487, 12.504], [7.332, 11.684, 8.139], [11.395, 12.211, 1.438], [4.537, 9.96, 5.658], [10.294, 9.176, 8.142], [5.73, 10.01, 1.146], [8.311, 1.421, 1.639], [6.446, 4.971, 7.366], [1.41, 7.149, 9.703], [7.345, 7.438, 10.221]], "Ge": [[8.186, 1.256, 7.785], [4.83, 2.214, 0.231], [11.907, 1.68, 0.8], [12.56, 6.368, 6.411], [2.019, 8.158, 12.769], [11.838, 0.85, 4.555], [9.755, 8.569, 0.255], [8.004, 10.439, 12.847], [10.786, 1.21, 11.347], [12.853, 4.417, 2.688], [5.922, 3.998, 10.759], [11.692, 12.405, 9.664], [7.247, 7.946, 2.993], [0.976, 1.862, 3.393], [5.005, 0.62, 4.217], [5.133, 5.671, 0.947], [1.381, 10.191, 7.375], [8.552, 6.166, 6.868], [1.101, 0.928, 12.458], [7.634, 8.035, 5.478], [9.722, 1.831, 3.705], [8.354, 3.274, 11.262], [4.28, 11.343, 12.479], [4.9, 5.814, 5.588], [2.515, 10.054, 11.218], [2.963, 5.363, 3.959], [0.679, 11.71, 11.182], [10.283, 2.722, 7.777], [7.149, 11.107, 10.548], [10.542, 4.833, 6.229], [12.313, 8.157, 12.65], [3.18, 0.388, 0.717]], "S": [[5.54, 7.979, 6.435], [8.803, 3.376, 0.6], [5.975, 9.183, 10.315], [12.653, 5.153, 0.494], [12.234, 7.652, 10.475], [5.808, 5.949, 9.382], [3.404, 3.99, 1.284], [8.966, 12.068, 1.277], [10.267, 10.674, 9.81], [9.266, 7.182, 8.816], [12.291, 10.652, 12.765], [12.243, 8.598, 7.036], [6.051, 1.505, 2.143], [5.394, 12.545, 10.972], [2.718, 9.018, 9.168], [8.531, 1.02, 10.951], [2.385, 9.324, 5.526], [2.743, 6.411, 11.482]], "Te": [[1.516, 5.33, 7.908], [11.697, 11.232, 3.848], [2.554, 12.452, 3.102], [6.03, 10.939, 3.667], [0.504, 6.825, 3.978], [1.952, 2.652, 10.687], [3.834, 8.058, 1.811], [6.449, 5.253, 3.395], [4.829, 11.896, 7.36], [10.874, 3.691, 10.171], [10.212, 4.45, 3.594], [12.171, 0.873, 7.304], [8.752, 10.307, 6.326], [8.267, 6.538, 12.471], [2.52, 3.021, 5.205], [9.879, 8.155, 2.822], [7.626, 1.895, 5.287], [5.905, 2.573, 8.378]]}}, "run_times": ["a learned potential's quench at 0.5 K/ps in LAMMPS, 4 melts to a run, 4 runs (400 atoms): 5,385 to 8,041 s each on 4 vCPUs (AMD EPYC, Intel Xeon).", "a learned potential's quench of 6 small cells in LAMMPS (83 atoms): 294 s on 4 vCPUs (AMD EPYC).", "r²SCAN-D3 relaxation, 6 runs (77 to 83 atoms): 162 to 381 s each on 16 vCPUs (Intel Xeon).", "r²SCAN-D3 single point, 6 runs (77 to 83 atoms): 13 to 28 s each on 16 vCPUs (Intel Xeon).", "HSE06 single point, 6 runs (77 to 83 atoms): 31 to 74 s each on 16 vCPUs (Intel Xeon)."]}